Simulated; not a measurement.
{"formula": "AlTi2V2S8", "space_group": "Imm2", "property": "magnetic ground state among collinear orders", "method": {"name": "r²SCAN", "program": "dft", "known_error": "On insulators without a U in our tests, it told rightly whether a magnet has a net moment or is an antiferromagnet in 124 of 135, missed measured ordered moments by 0.4 μB on average, and gave an order to 9 of 22 that really have none. Its competing phases and elements may have used any of our builds. Put on one zero, their energies agreed within 0.13 meV per atom in nine of ten, but about one magnetic run in fifty ended in another state."}, "notes": ["The moments are spins alone, and a site's is that within a sphere whose radius is about 0.4 of its atom's shortest bond.", "A label such as S3 counts that element's sites, in the structure's order."], "caution": "Some of these results are doubtful; see the notes after them.", "values": {"magnetic_order": "antiferromagnetic", "kind_of_order_is_decided_in_this_method": true, "net_moment_μB_per_formula_unit": 0.0, "site_moments_μB": {"Ti": [0.27, -0.27], "V": [1.75, -1.75], "S3": [0.05, -0.05]}, "list_of_orders": [{"order": "the ground state's order (spins opposed in none of the V–V pairs at 3.06 Å, none at 3.91 Å and all at 6.11 Å)", "energy_meV_per_magnetic_atom": -10.1}, {"order": "spins opposed in none of the V–V pairs at 3.06 Å, all at 3.91 Å and half at 6.11 Å", "energy_meV_per_magnetic_atom": -8.9}, {"order": "spins opposed in none of the V–V pairs at 3.06 Å, none at 3.91 Å and half at 6.11 Å", "energy_meV_per_magnetic_atom": -8.9}, {"order": "parallel spins", "energy_meV_per_magnetic_atom": 0}, {"order": "spins opposed in all of the V–V pairs at 3.06 Å, all at 3.91 Å and none at 6.11 Å", "energy_meV_per_magnetic_atom": 123}]}, "structure": {"cell": {"a": 6.974, "b": 7.026, "c": 9.964}, "sites": [["Al", "2a", 0, 0, 0], ["Ti", "4d", 0, 0.2284, 0.3862], ["V", "4c", 0.2193, 0, 0.6069], ["S", "4c", 0.2437, 0, 0.3674], ["S", "4c", 0.2578, 0, 0.8594], ["S", "4d", 0, 0.2557, 0.6175], ["S", "4d", 0, 0.271, 0.1255]], "relaxed_in": "r²SCAN", "starting_structure": "a guess, made by putting other elements into another crystal's structure, and relaxing or resizing it with learned potentials"}, "ground_state": {"method": "r²SCAN", "program": "dft", "energy_above_hull_meV_per_atom": 0}, "notes_on_the_results": {"notes": ["By their coarse meshes of k-points, the list's energies can be several meV off.", "Spins are parallel out to 3.91 Å, and opposed in all of the V–V pairs at 6.11 Å and in none at 6.97 Å. The spins form alternating (001) layers, 5.0 Å apart.", "This is the lowest state found from ten collinear starts. The list's distances and energies, per V, are from rougher runs with fewer k-points, on the structure relaxed from parallel spins. With the full k-points, and relaxed only where that promised a gain, this state lies 10.1 meV per V below parallel spins. Relaxing this order promised next to no gain, so its structure is the one to which the parallel start relaxed. The list leaves out further states, from +127 up.", "Calculated moments can open a gap as narrow as this crystal's in one that is really a metal, as r²SCAN's do in TaSe₂, though a real gap may also be wider."]}}